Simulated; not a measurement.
{"formula": "Dy4Zr3O12", "space_group": "P-1", "property": "band gap", "method": {"name": "HSE06, without phonons or spin–orbit coupling", "program": "our DFT code", "known_error": "In our tests on crystals other than halides to which it gave 4 to 6 eV, HSE06 missed 14 measured band gaps by 0.4 eV on average, nearly always too narrow, and 28 edges of absorption by as much, either way."}, "notes": ["HSE06's band edges were sought on its k-mesh, at points where the ground state's bands lie at or near their edges, and where its own levels pointed to a narrower gap. So a place that symmetry doesn't fix is usually taken from those bands, and is only rough.", "Real 4f levels can lie within the gap, and absorb light below it.", "Coordinates of k are in the reciprocal axes of the conventional cell.", "The remaining notes are on the crystal's structure and ground state.", "Dy is calculated as trivalent, with its 4f electrons held in the core, so their moment and levels are left out. Its PAW file is pslibrary's, regenerated with an added f projector that was set by agreement with VASP."], "caution": "The crystal's structure or ground state is in some doubt; see the notes after the results.", "values": {"band_gap_eV": 5.83, "gap_type": "indirect", "valence_top_at": "near k = (0.05, 0.36, −0.29)", "conduction_bottom_at": "zone-boundary point k = (0.5, 0, 0)", "least_direct_gap_eV": 5.96, "least_direct_gap_at": "zone-boundary point k = (0.5, 0, 0)"}, "structure": {"cell": {"a": 6.306, "b": 6.368, "c": 6.548, "alpha": 99.93, "beta": 98.48, "gamma": 99.63}, "sites": [["Dy", "2i", 0.3026, 0.1345, 0.6106], ["Dy", "2i", 0.3865, 0.6993, 0.8656], ["Zr", "1a", 0, 0, 0], ["Zr", "2i", 0.1522, 0.6028, 0.3303], ["O", "2i", 0.023, 0.6786, 0.8831], ["O", "2i", 0.0783, 0.9129, 0.3051], ["O", "2i", 0.1716, 0.4307, 0.5747], ["O", "2i", 0.3142, 0.0654, 0.9402], ["O", "2i", 0.4121, 0.8114, 0.5651], ["O", "2i", 0.4147, 0.5834, 0.1797]], "relaxed_in": "r²SCAN", "starting_structure": "a guess, made by putting other elements into another crystal's structure, and relaxing or resizing it with learned potentials"}, "ground_state": {"method": "r²SCAN", "program": "our DFT code", "energy_above_hull_meV_per_atom": 0, "band_gap_eV": 4.71, "magnetic_order_without_4f_moments": "none"}, "notes_on_the_results": {"notes": ["The remaining notes are on the crystal's structure and ground state.", "Learned potentials relaxed some other structures of this formula and put them higher, and DFT didn't calculate them, so one may still be lower."]}, "run_times": {"this_property": ["Our DFT code, HSE06 single point with band energies (19 atoms, 3×3×3 k-mesh, bands at 10 k-points): 4.4 min on 16 vCPUs (Intel Xeon)."]}}